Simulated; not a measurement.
{"material": "Fm-3m HfO₂(111) on P4/nmm BaZrN₂(001)", "family": "junctions of semiconductors and insulators", "design": {"substrate": "BaZrN2", "film": "HfO2 Fm-3m", "fit": 1}, "method": "One abrupt interface between two stoichiometric slabs in vacuum, at 0 K, with the film strained to the substrate. Indices are on the axes of each space group's standard setting. Each crystal was relaxed beforehand in r²SCAN+rVV10 in VASP. The learned potential PET-MAD ranked its faces and endings, and with D3 chose the arrangement, and but for magnetic metals and some other magnets set the film's thinning and inner displacements and each slab's far face, which DFT holds as they are. r²SCAN+rVV10 in our DFT code (PAW, 480 eV, dipole correction) relaxed up to 6 Å on each side of the interface, and the same atoms of each slab alone, for up to three pairs of endings. The values are those of the pair with the highest work of separation less the cost of its two cuts, which is the potential's less what the bare slabs gain in DFT. Band edges are those of the unstrained bulk crystals in HSE06, plus any spin–orbit shift from r²SCAN in VASP, lined up by the atoms' potentials in each slab's middle, and followed to the interface along any field there.", "check_against_measurements": {"summary": "The valence offsets were compared with published measurements on 103 pairs, whatever face was measured, and the conduction offsets on 40, many of them derived from measured gaps. They were 0.91 and 0.93 eV off (root mean square). Half of the valence offsets were within 0.38 eV, but 19 missed by over 1 eV, and the worst by 3.9 eV. Sorted afterwards, those with a face that is said to be made neutral by a partly filled plane, or with a warning of a field, did no better than predicting no change, and those with a gap of over 6 eV were about 1.2 eV off. The work and the dipole are unchecked. About a fifth of the library was added after this comparison: most of its magnets, ordered alloys and semimetals, every crystal of over 24 atoms, and those with Pr, Nd or a noble gas.", "properties": {"valence offset": {"bar": "missed, with a mean error in a change of 0.92 eV, against a bar of 0.35 and 1.76 for predicting no change", "least_change_taken_as_resolved": "0.95 eV"}, "conduction offset": {"bar": "missed, with a mean error in a change of 0.70 eV, against a bar of 0.35 and 1.42 for predicting no change", "least_change_taken_as_resolved": "0.95 eV"}}}, "known_limit": "Our DFT code often warns that a k-mesh, which is shifted off Γ, lacks the crystal's symmetry. For 107 bulk crystals with that warning, the HSE06 gaps were within 0.1 eV of VASP's. Its effect on the slabs is untested.", "warnings": ["Nothing tests how far the two crystals would react in time, or whether this interface could be grown. Other faces, endings or oxygen contents can give very different values."], "caution": "Some of these results are doubtful; see the notes after them.", "substrate": {"formula": "BaZrN2", "space_group": "P4/nmm", "lattice_lengths_A": [4.163, 4.163, 8.362], "face": "(001)", "cells_in_the_ending": 1, "outer_planes_before_relaxing": "BaN, Zr at 2.2 Å, N₂ at 2.9 Å", "on_the_relaxed_bare_face": "each element's outermost atom lies at a depth of 0.0 Å for Ba, 0.3 Å for N and 2.2 Å for Zr", "hse06_gap_eV": 1.98, "r2scan_rvv10_gap_without_spin_orbit_coupling_eV": 1.43, "spin_orbit_coupling_included": true, "bare_ionisation_energy_eV": 2.72, "bare_electron_affinity_eV": 0.74}, "film": {"formula": "HfO2", "space_group": "Fm-3m", "lattice_lengths_A": [5.038, 5.038, 5.038], "face": "(111)", "cells_in_the_ending": 1, "outer_planes_before_relaxing": "O, Hf at 0.7 Å, O at 1.5 Å, O at 2.9 Å", "on_the_relaxed_bare_face": "each element's outermost atom lies at a depth of 0.0 Å for O and 0.8 Å for Hf", "note": "The lattice lengths are the unstrained crystal's, and the bare levels the strained film's.", "hse06_gap_eV": 5.43, "r2scan_rvv10_gap_without_spin_orbit_coupling_eV": 4.29, "spin_orbit_coupling_included": true, "bare_ionisation_energy_eV": 8.05, "bare_electron_affinity_eV": 2.62}, "fit": "5 cells of HfO₂(111) on 3 of BaZrN₂(001), with [1-21] along [110], in 52.0 Å² and 177 atoms; the film is strained by −0.9% and −4.6% in the plane and +3.5% along its normal", "values": {"valence_offset_eV": -2.82, "conduction_offset_eV": 0.63, "work_of_separation_J_per_m2": 0.93, "shortest_distance_across_A": 2.03, "interface_dipole_eV": 2.51, "alignment": "straddling (type I), with the lower conduction edge in BaZrN₂ and the higher valence edge in BaZrN₂"}, "standard_errors": {}, "definitions": {"valence_offset_eV": "The film's valence edge less the substrate's.", "conduction_offset_eV": "The film's conduction edge less the substrate's.", "work_of_separation_J_per_m2": "The energy to part the interface into two relaxed slabs, with the film still strained.", "shortest_distance_across_A": "The shortest distance between an atom of the substrate and one of the film.", "interface_dipole_eV": "How far joining raises the film's levels against the substrate's, from where a common vacuum level puts them."}, "search": ["the learned potential PET-MAD, with D3's dispersion, relaxed 32 placings, and has a work of separation of 1.09 J/m² for this one", "BaZrN₂ ends, before relaxing and in one cell of its face, in BaN, Zr at 2.2 Å, N₂ at 2.9 Å", "HfO₂ ends, before relaxing and in one cell of its face, in O, Hf at 0.7 Å, O at 1.5 Å, O at 2.9 Å"], "other_endings": [], "bonding": "shortest distance across 2.03 Å (Hf–N, the film's atom first); contacts within 1.17 times their covalent radii and 0.7 Å of both atoms' shortest: Hf–N 1.9 per nm² at 2.03 Å, O–Ba 13.5 per nm² at 2.61–3.27 Å, Hf–Ba 3.8 per nm² at 3.47–3.49 Å", "structure": {"cell_A": [[4.163, 4.163, 0.0], [-8.325, 4.163, 0.0], [0.0, 0.0, 60.48]], "symbols": "Ba N Zr N N Zr N Ba Ba N Zr N N Zr N Ba Ba N Zr N N Zr N Ba Ba N Zr N N Zr N Ba Ba N Zr N N Zr N Ba Ba N Zr N N Zr N Ba Ba N Zr N N Zr N Ba Ba N Zr N N Zr N Ba Ba N Zr N N Zr N Ba O Hf O O Hf O O Hf O O Hf O O Hf O O Hf O O Hf O O Hf O O Hf O O Hf O O Hf O O Hf O O Hf O O Hf O O Hf O O Hf O O Hf O O Hf O O Hf O O Hf O O Hf O O Hf O O Hf O O Hf O O Hf O O Hf O O Hf O O Hf O O Hf O O Hf O O Hf O O Hf O O Hf O O Hf O O Hf O", "substrate_atoms": 72, "positions_from_the_learned_potential_A": [[-4.16, 6.24, 7.53], [-2.09, 4.16, 7.88], [-2.08, 4.16, 9.86], [-4.16, 4.16, 10.59], [-2.08, 6.24, 10.59], [-4.16, 6.24, 11.31], [-4.16, 6.24, 13.3], [-2.08, 4.16, 13.49], [-4.16, 6.24, 16.03], [-2.08, 4.16, 16.21], [-2.08, 4.16, 18.2], [-4.16, 4.16, 18.94], [-2.08, 6.24, 18.94], [-4.16, 6.24, 19.67], [-4.16, 6.24, 21.66], [-2.08, 4.16, 21.85], [-4.16, 6.24, 24.39], [-2.08, 4.16, 24.57], [-2.08, 4.16, 26.58], [-4.16, 4.16, 27.25], [-2.08, 6.24, 27.25], [-4.16, 6.25, 28.02], [-4.12, 6.3, 29.96], [-2.18, 4.08, 30.48], [0.01, 2.08, 7.53], [-6.25, 4.16, 7.88], [-6.24, 4.16, 9.86], [-4.16, 8.32, 10.59], [-6.24, 6.24, 10.59], [-0.0, 2.08, 11.31], [-0.0, 2.08, 13.3], [-6.24, 4.16, 13.49], [-0.0, 2.08, 16.03], [-6.24, 4.16, 16.21], [-6.24, 4.16, 18.2], [0.0, 0.0, 18.94], [2.08, 2.08, 18.94], [-0.0, 2.08, 19.67], [-0.0, 2.08, 21.66], [-6.24, 4.16, 21.85], [-0.0, 2.08, 24.39], [-6.24, 4.16, 24.57], [-6.24, 4.16, 26.58], [-4.16, 8.32, 27.25], [2.08, 2.08, 27.25], [0.0, 2.08, 28.02], [0.06, 2.12, 29.95], [-6.33, 4.08, 30.54], [-4.16, 2.08, 7.53], [2.08, 4.16, 7.88], [2.08, 4.16, 9.86], [0.0, 4.16, 10.59], [-2.08, 2.08, 10.59], [-0.0, 6.24, 11.31], [-4.16, 2.08, 13.3], [2.08, 4.16, 13.49], [-4.16, 2.08, 16.03], [2.08, 4.16, 16.21], [2.08, 4.16, 18.2], [-0.0, 4.16, 18.94], [-2.08, 2.08, 18.94], [-4.16, 2.08, 19.67], [-4.16, 2.08, 21.66], [2.08, 4.16, 21.85], [-4.16, 2.08, 24.39], [2.08, 4.16, 24.57], [2.08, 4.16, 26.58], [-0.0, 4.16, 27.26], [-2.08, 2.08, 27.26], [-4.17, 2.09, 28.02], [-4.14, 2.16, 29.96], [2.0, 4.05, 30.47], [-3.13, 4.63, 52.95], [-4.5, 3.26, 52.09], [-5.08, 5.18, 51.32], [-4.48, 3.29, 49.91], [-5.04, 5.22, 49.12], [-3.1, 4.66, 48.34], [-5.0, 5.26, 46.88], [-3.07, 4.7, 46.1], [-4.47, 3.3, 45.32], [-3.06, 4.71, 43.86], [-4.46, 3.31, 43.09], [-5.02, 5.24, 42.31], [-4.45, 3.32, 40.85], [-5.01, 5.25, 40.08], [-3.08, 4.69, 39.3], [-4.98, 5.28, 37.81], [-3.06, 4.72, 37.1], [-4.43, 3.32, 36.25], [-3.0, 4.75, 34.81], [-4.43, 3.34, 34.11], [-4.99, 5.27, 33.17], [2.7, 2.97, 52.95], [1.33, 1.6, 52.09], [0.75, 3.52, 51.32], [1.35, 1.62, 49.91], [0.78, 3.56, 49.12], [2.72, 3.0, 48.34], [0.83, 3.6, 46.88], [2.76, 3.03, 46.1], [1.36, 1.63, 45.32], [2.77, 3.04, 43.86], [1.37, 1.64, 43.09], [0.8, 3.58, 42.31], [1.38, 1.65, 40.85], [0.82, 3.59, 40.08], [2.75, 3.02, 39.3], [0.85, 3.62, 37.81], [2.78, 3.04, 37.1], [1.39, 1.67, 36.25], [2.83, 3.1, 34.8], [1.41, 1.67, 34.11], [0.93, 3.68, 33.14], [-6.46, 3.8, 52.95], [-3.67, 6.6, 52.09], [-0.08, 0.19, 51.32], [-3.65, 6.62, 49.91], [-0.05, 0.23, 49.12], [-6.43, 3.83, 48.34], [-0.01, 0.27, 46.88], [-6.4, 3.86, 46.1], [-3.64, 6.63, 45.32], [-6.39, 3.88, 43.86], [-3.62, 6.64, 43.09], [-0.03, 0.25, 42.31], [-3.61, 6.65, 40.85], [-0.02, 0.26, 40.08], [-6.41, 3.85, 39.3], [0.02, 0.29, 37.8], [-6.38, 3.88, 37.09], [-3.61, 6.64, 36.25], [-6.35, 3.91, 34.83], [-3.59, 6.67, 34.09], [0.08, 0.3, 33.15], [0.2, 5.47, 52.95], [-1.17, 4.1, 52.09], [-1.75, 6.02, 51.32], [-1.15, 4.12, 49.91], [-1.71, 6.05, 49.12], [0.23, 5.49, 48.34], [-1.67, 6.1, 46.88], [0.26, 5.53, 46.1], [-1.14, 4.13, 45.32], [0.27, 5.54, 43.86], [-1.13, 4.14, 43.09], [-1.69, 6.07, 42.31], [-1.12, 4.15, 40.85], [-1.68, 6.08, 40.08], [0.25, 5.52, 39.3], [-1.65, 6.11, 37.81], [0.28, 5.56, 37.12], [-1.1, 4.16, 36.26], [0.34, 5.6, 34.8], [-1.08, 4.18, 34.14], [-1.64, 6.16, 33.15], [-0.63, 2.13, 52.95], [2.16, 4.93, 52.09], [-2.58, 2.69, 51.32], [2.18, 4.95, 49.91], [-2.55, 2.72, 49.12], [-0.61, 2.16, 48.34], [-2.5, 2.76, 46.88], [-0.57, 2.2, 46.1], [2.19, 4.96, 45.32], [-0.56, 2.21, 43.86], [2.2, 4.97, 43.09], [-2.53, 2.74, 42.31], [2.21, 4.99, 40.85], [-2.51, 2.75, 40.08], [-0.58, 2.19, 39.3], [-2.48, 2.79, 37.81], [-0.54, 2.22, 37.12], [2.23, 5.0, 36.26], [-0.49, 2.27, 34.8], [2.25, 5.02, 34.15], [-2.42, 2.86, 33.14]], "relaxed_positions_A": [[-4.16, 6.24, 7.53], [-2.09, 4.16, 7.88], [-2.08, 4.16, 9.86], [-4.16, 4.16, 10.59], [-2.08, 6.24, 10.59], [-4.16, 6.24, 11.31], [-4.16, 6.24, 13.3], [-2.08, 4.16, 13.49], [-4.16, 6.24, 16.03], [-2.08, 4.16, 16.21], [-2.08, 4.16, 18.2], [-4.16, 4.16, 18.94], [-2.08, 6.24, 18.94], [-4.16, 6.24, 19.67], [-4.16, 6.24, 21.66], [-2.08, 4.16, 21.85], [-4.16, 6.24, 24.39], [-2.08, 4.16, 24.57], [-2.08, 4.18, 26.56], [-4.16, 4.22, 27.35], [-2.12, 6.26, 27.34], [-4.14, 6.25, 28.13], [-4.13, 6.24, 30.32], [-1.86, 4.03, 30.36], [0.01, 2.08, 7.53], [-6.25, 4.16, 7.88], [-6.24, 4.16, 9.86], [-4.16, 8.32, 10.59], [-6.24, 6.24, 10.59], [0.0, 2.08, 11.31], [0.0, 2.08, 13.3], [-6.24, 4.16, 13.49], [0.0, 2.08, 16.03], [-6.24, 4.16, 16.21], [-6.24, 4.16, 18.2], [0.0, 0.0, 18.94], [2.08, 2.08, 18.94], [0.0, 2.08, 19.67], [0.0, 2.08, 21.66], [-6.24, 4.16, 21.85], [0.0, 2.08, 24.39], [-6.24, 4.16, 24.57], [-6.23, 4.17, 26.57], [-4.13, 8.29, 27.35], [2.16, 2.08, 27.33], [0.03, 2.11, 27.95], [0.05, 2.2, 29.87], [-6.26, 4.23, 30.18], [-4.16, 2.08, 7.53], [2.08, 4.16, 7.88], [2.08, 4.16, 9.86], [0.0, 4.16, 10.59], [-2.08, 2.08, 10.59], [0.0, 6.24, 11.31], [-4.16, 2.08, 13.3], [2.08, 4.16, 13.49], [-4.16, 2.08, 16.03], [2.08, 4.16, 16.21], [2.08, 4.16, 18.2], [0.0, 4.16, 18.94], [-2.08, 2.08, 18.94], [-4.16, 2.08, 19.67], [-4.16, 2.08, 21.66], [2.08, 4.16, 21.85], [-4.16, 2.08, 24.39], [2.08, 4.16, 24.57], [2.11, 4.17, 26.56], [0.02, 4.18, 27.17], [-2.06, 2.09, 27.22], [-4.15, 2.09, 27.97], [-4.11, 2.0, 29.89], [1.96, 4.35, 30.36], [-3.55, 4.23, 52.64], [-4.92, 2.86, 51.79], [-5.49, 4.78, 51.02], [-4.89, 2.88, 49.6], [-5.46, 4.82, 48.82], [-3.52, 4.26, 48.04], [-5.42, 4.86, 46.57], [-3.49, 4.29, 45.8], [-4.88, 2.89, 45.02], [-3.48, 4.3, 43.56], [-4.87, 2.91, 42.79], [-5.44, 4.84, 42.01], [-4.86, 2.92, 40.55], [-5.43, 4.85, 39.77], [-3.5, 4.28, 39.0], [-5.43, 4.85, 37.56], [-3.51, 4.38, 36.64], [-4.9, 2.94, 35.99], [-3.46, 4.28, 34.54], [-4.88, 3.0, 33.78], [-5.28, 4.64, 32.56], [2.28, 2.56, 52.64], [0.91, 1.2, 51.79], [0.33, 3.11, 51.02], [0.93, 1.22, 49.6], [0.37, 3.15, 48.82], [2.31, 2.59, 48.04], [0.41, 3.19, 46.57], [2.34, 2.63, 45.8], [0.94, 1.23, 45.02], [2.35, 2.64, 43.56], [0.95, 1.24, 42.79], [0.39, 3.17, 42.01], [0.97, 1.25, 40.55], [0.4, 3.18, 39.77], [2.33, 2.62, 39.0], [0.41, 3.21, 37.56], [2.42, 2.64, 36.91], [1.13, 1.45, 35.82], [2.55, 2.8, 33.52], [1.09, 1.3, 33.61], [0.24, 3.48, 32.8], [-6.88, 3.4, 52.64], [-4.08, 6.19, 51.79], [-0.5, -0.22, 51.02], [-4.06, 6.21, 49.6], [-0.46, -0.18, 48.82], [-6.85, 3.42, 48.04], [-0.42, -0.14, 46.57], [-6.82, 3.46, 45.8], [-4.05, 6.22, 45.02], [-6.81, 3.47, 43.56], [-4.04, 6.24, 42.79], [-0.44, -0.16, 42.01], [-4.03, 6.25, 40.55], [-0.43, -0.15, 39.77], [-6.83, 3.45, 39.0], [-0.36, -0.01, 37.5], [-6.81, 3.49, 36.6], [-4.11, 6.3, 36.05], [-6.72, 3.62, 34.47], [-4.03, 6.34, 32.35], [0.19, 0.11, 32.28], [-0.22, 5.06, 52.64], [-1.59, 3.69, 51.79], [-2.16, 5.61, 51.02], [-1.56, 3.72, 49.6], [-2.13, 5.65, 48.82], [-0.19, 5.09, 48.04], [-2.09, 5.69, 46.57], [-0.16, 5.13, 45.8], [-1.55, 3.73, 45.02], [-0.14, 5.14, 43.56], [-1.54, 3.74, 42.79], [-2.11, 5.67, 42.01], [-1.53, 3.75, 40.55], [-2.1, 5.68, 39.77], [-0.17, 5.11, 39.0], [-2.06, 5.69, 37.48], [-0.15, 5.16, 36.78], [-1.48, 3.73, 35.92], [-0.14, 5.28, 34.57], [-1.55, 3.78, 33.82], [-2.05, 5.65, 32.7], [-1.05, 1.73, 52.64], [1.74, 4.53, 51.79], [-3.0, 2.28, 51.02], [1.77, 4.55, 49.6], [-2.96, 2.32, 48.82], [-1.02, 1.76, 48.04], [-2.92, 2.36, 46.57], [-0.99, 1.8, 45.8], [1.78, 4.56, 45.02], [-0.98, 1.81, 43.56], [1.79, 4.57, 42.79], [-2.94, 2.34, 42.01], [1.8, 4.58, 40.55], [-2.93, 2.35, 39.77], [-1.0, 1.78, 39.0], [-2.85, 2.33, 37.44], [-0.92, 1.83, 36.68], [1.83, 4.41, 35.85], [-0.87, 1.74, 34.44], [1.67, 4.68, 33.8], [-2.79, 2.38, 32.83]], "largest_force_eV_per_A": 0.06}, "notes_on_the_results": {"warnings": ["The joined cell has rearranged, moving an atom of Hf in HfO₂ by 1.4 Å, and another search could end elsewhere."]}, "run_times": ["structure search with the learned potential PET-MAD and D3 (177 atoms): 452 s on 16 vCPUs (AMD EPYC).", "r²SCAN+rVV10 potentials and edges of a bulk crystal in our DFT code, 2 runs (3 to 8 atoms): 4 to 7 s each on 16 vCPUs (AMD EPYC, Intel Xeon).", "HSE06 band edges of a bulk crystal in our DFT code, 2 runs (3 to 8 atoms): 8 to 23 s each on 16 vCPUs (AMD EPYC, Intel Xeon).", "r²SCAN+rVV10 relaxation of a slab in our DFT code, 5 runs (72 to 177 atoms): 111 to 3,914 s each on 16 vCPUs (Intel Xeon).", "r²SCAN+rVV10 single point of a slab in our DFT code, 3 runs (72 to 177 atoms): 113 to 562 s each on 16 vCPUs (AMD EPYC, Intel Xeon)."]}